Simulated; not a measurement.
{"series": "Selective deposition: Hf(OtBu)₄ [tetrakis(tert-butoxo)hafnium] on a layer of aniline on each surface", "what_changes": "the surface", "about": "These values are gathered from the members' own records, and the series may have further members that aren't given here. A pair of members is compared in the methods that have both. The methods disagree on it if two put it in opposite orders, each by more than any stated margin, and it's otherwise too close to tell if one is within that margin. Signs are counted likewise. A percentage is null where the mean size is within the margin. Agreement between methods doesn't show that they're right.", "quantities": [{"quantity": "the whole precursor's adsorption energy on the full layer, in eV", "methods_and_checks": ["Plane-wave PAW DFT on slabs in the DFT code. Learned potentials proposed the structures, r²SCAN+rVV10 converged them, and any other method is a single point on those. Energies have no zero-point terms. Each member has the fastest of its searched reactions, by transition-state theory at 250 °C and 10 Pa, so the sort can change along the series. A product can fall back until its by-product leaves, or until a further step uses it up, which is assumed to take a second. An H atom that splits off an arriving molecule on a metal is assumed not to return. The layer is one packing in a small periodic cell, on an ideal slab, and a missing molecule repeats in every cell. A real layer has a range of gaps, and boundaries and dirt, and can spread aside to make room. A co-reactant can also change it, as by hydrolysing a silane's remaining ligands. So these numbers don't say whether a real film grows. No barrier in a layer has been checked against a measurement. Forty cases on layers were searched again, from another seed and with twice the effort. In r²SCAN+rVV10, 76 bound states moved by 0.06 eV on average (5% of the binding), and three were lower by 0.2 to 0.9 eV. 126 reactions' tops moved by 0.15 eV (13% of their mean distance from the gas's level): 12 were lower by 0.2 to 1.3 eV, and 14 higher by 0.2 to 1.0. So the fastest rate at 250 °C moved over a hundredfold on 17 of 75 faces. Both searches share their potentials and their rules for sites, and can miss the same path. These are calculated steps on ideal slabs, and no forecast of whether or where a film grows, even where the methods agree. A rule that we built on such steps called 22 of 50 published cases of selective deposition rightly (44%), where always saying “no selectivity” gets 25."], "members": [{"member": "amorphous HfO₂ with 6.7 OH per nm²", "r²SCAN+rVV10": -1.03, "rev-vdW-DF2": -0.88, "optB88-vdW": -1.42, "HSE06-D3(BJ)": -1.08, "ωB97M-V": -1.2}]}, {"quantity": "the energy of the fastest reaction's top on the full layer, from the reactants, in eV"}, {"quantity": "the whole precursor's adsorption energy on the layer with one molecule missing, in eV", "methods_and_checks": ["Plane-wave PAW DFT on slabs in the DFT code. Learned potentials proposed the structures, r²SCAN+rVV10 converged them, and any other method is a single point on those. Energies have no zero-point terms. Each member has the fastest of its searched reactions, by transition-state theory at 250 °C and 10 Pa, so the sort can change along the series. A product can fall back until its by-product leaves, or until a further step uses it up, which is assumed to take a second. An H atom that splits off an arriving molecule on a metal is assumed not to return. The layer is one packing in a small periodic cell, on an ideal slab, and a missing molecule repeats in every cell. A real layer has a range of gaps, and boundaries and dirt, and can spread aside to make room. A co-reactant can also change it, as by hydrolysing a silane's remaining ligands. So these numbers don't say whether a real film grows. No barrier in a layer has been checked against a measurement. Forty cases on layers were searched again, from another seed and with twice the effort. In r²SCAN+rVV10, 76 bound states moved by 0.06 eV on average (5% of the binding), and three were lower by 0.2 to 0.9 eV. 126 reactions' tops moved by 0.15 eV (13% of their mean distance from the gas's level): 12 were lower by 0.2 to 1.3 eV, and 14 higher by 0.2 to 1.0. So the fastest rate at 250 °C moved over a hundredfold on 17 of 75 faces. Both searches share their potentials and their rules for sites, and can miss the same path. These are calculated steps on ideal slabs, and no forecast of whether or where a film grows, even where the methods agree. A rule that we built on such steps called 22 of 50 published cases of selective deposition rightly (44%), where always saying “no selectivity” gets 25."], "members": [{"member": "amorphous HfO₂ with 6.7 OH per nm²", "r²SCAN+rVV10": -1.16, "rev-vdW-DF2": -0.9, "optB88-vdW": -1.51, "HSE06-D3(BJ)": -1.2, "ωB97M-V": -1.4}]}, {"quantity": "the energy of the fastest reaction's top on the layer with one molecule missing, from the reactants, in eV"}]}